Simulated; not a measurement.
{"formula": "Ba4Ir3NbO12", "space_group": "R-3m", "property": "effective masses", "method": {"name": "r²SCAN without spin–orbit coupling or phonons, as the bare bands' conductivity masses, averaged over each edge's carriers at 300 K", "program": "The DFT code and BoltzTraP2 26.3.1"}, "notes": ["A carrier's mass is the harmonic mean over directions.", "The distance to the next band is the least at one k-point, among the states within 0.1 eV of the edge.", "Spin–orbit coupling on its heavy atoms can change the masses markedly.", "Coordinates of k are in the reciprocal axes of the conventional cell."], "caution": "Some of these results are doubtful; see the notes after them.", "values": {"electron_mass_mₑ": 0.71, "electron_masses_by_direction_mₑ": {"in the ab plane": 1.5, "along c": 0.35}, "electron_density_of_states_mass_mₑ": 0.84, "effective_density_of_conduction_states_at_300_K_per_cm3": 1.9e+19, "conduction_bottom_at": "Γ", "distance_to_the_next_conduction_band_eV": 1.91, "hole_mass_mₑ": 2.3, "hole_masses_by_direction_mₑ": {"in the ab plane": 2.2, "along c": 2.6}, "hole_density_of_states_mass_mₑ": 4.7, "effective_density_of_valence_states_at_300_K_per_cm3": 2.6e+20, "valence_top_at": "zone-boundary point k = (0, 0.5, 1)", "distance_to_the_next_valence_band_eV": 0.15}, "structure": {"cell": {"a": 5.784, "c": 28.605}, "sites": [["Ba", "6c", 0, 0, 0.2143], ["Ba", "6c", 0, 0, 0.3707], ["Ir", "3a", 0, 0, 0], ["Ir", "6c", 0, 0, 0.0877], ["Nb", "3b", 0, 0, 0.5], ["O", "18h", 0.1599, 0.8401, 0.9563], ["O", "18h", 0.1637, 0.8363, 0.5394]], "relaxed_in": "r²SCAN", "starting_structure": "a guess, made by putting other elements into another crystal's structure, and relaxing or resizing it with learned potentials"}, "ground_state": {"method": "r²SCAN", "program": "dft", "energy_above_hull_meV_per_atom": 0, "magnetic_order": "none"}, "notes_on_the_results": {"notes": ["The gap of these bands, 0.28 eV, is well under HSE06's with spin–orbit coupling, 1.12, so their edges may be other states than the real ones, or have other shapes.", "The remaining notes are on the crystal's structure and ground state.", "In r²SCAN, a gap as narrow as this crystal's is often half the real one, or less."], "on_the_method": {"known_error": "These bands' gap is far from HSE06's, which our tests don't cover, and a light band's mass can then be off by a factor of two or more."}}, "run_times": {"this_property": ["r²SCAN single point with band energies, 6 runs (20 atoms, 108 k-points): from 8 s (bands at 28 k-points) to 27 s (bands at 320 k-points) on 16 vCPUs (AMD EPYC), summing to 98 s.", "r²SCAN single point with band energies (20 atoms, 108 k-points, bands at 1 k-point): 16 s on 4 vCPUs (AMD EPYC).", "BoltzTraP2, band interpolation and Boltzmann transport (20 atoms, 5 bands, 373 irreducible k-points): 13 s on 4 vCPUs (Intel Xeon).", "Together these used 28 vCPU-minutes."]}}